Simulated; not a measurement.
{"material": "R-3c Al₆Ge₅(10-11) on P2/c YTaO₄(001)", "family": "junctions of semiconductors and insulators", "design": {"substrate": "YTaO4", "film": "Al6Ge5", "fit": 1}, "method": "One abrupt interface between two stoichiometric slabs in vacuum, at 0 K, with the film strained to the substrate. Indices are on the axes of each space group's standard setting. Each crystal was relaxed beforehand in r²SCAN+rVV10 in VASP. The learned potential PET-MAD ranked its faces and endings, and with D3 chose the arrangement, and but for magnetic metals and some other magnets set the film's thinning and inner displacements and each slab's far face, which DFT holds as they are. r²SCAN+rVV10 in our DFT code (PAW, 480 eV, dipole correction) relaxed up to 6 Å on each side of the interface, and the same atoms of each slab alone, for up to three pairs of endings. The values are those of the pair with the highest work of separation less the cost of its two cuts, which is the potential's less what the bare slabs gain in DFT. Band edges are those of the unstrained bulk crystals in HSE06, plus any spin–orbit shift from r²SCAN in VASP, lined up by the atoms' potentials in each slab's middle, and followed to the interface along any field there.", "check_against_measurements": {"summary": "The valence offsets were compared with published measurements on 103 pairs, whatever face was measured, and the conduction offsets on 40, many of them derived from measured gaps. They were 0.91 and 0.93 eV off (root mean square). Half of the valence offsets were within 0.38 eV, but 19 missed by over 1 eV, and the worst by 3.9 eV. Sorted afterwards, those with a face that is said to be made neutral by a partly filled plane, or with a warning of a field, did no better than predicting no change, and those with a gap of over 6 eV were about 1.2 eV off. The work and the dipole are unchecked. About a fifth of the library was added after this comparison: most of its magnets, ordered alloys and semimetals, every crystal of over 24 atoms, and those with Pr, Nd or a noble gas.", "properties": {"valence offset": {"bar": "missed, with a mean error in a change of 0.92 eV, against a bar of 0.35 and 1.76 for predicting no change", "least_change_taken_as_resolved": "0.95 eV"}, "conduction offset": {"bar": "missed, with a mean error in a change of 0.70 eV, against a bar of 0.35 and 1.42 for predicting no change", "least_change_taken_as_resolved": "0.95 eV"}}}, "warnings": ["Nothing tests how far the two crystals would react in time, or whether this interface could be grown. Other faces, endings or oxygen contents can give very different values."], "caution": "Some of these results are doubtful; see the notes after them.", "substrate": {"formula": "YTaO4", "space_group": "P2/c", "lattice_lengths_A": [5.108, 5.432, 5.293], "face": "(001)", "cells_in_the_ending": 1, "outer_planes_before_relaxing": "O, O at 0.5 Å, YTa at 1.3 Å, O at 2.1 Å (the cut goes through a plane of O₂, and leaves it partly filled, with O)", "on_the_relaxed_bare_face": "each element's outermost atom lies at a depth of 0.0 Å for O, 1.1 Å for Ta and 1.1 Å for Y", "hse06_gap_eV": 5.63, "r2scan_rvv10_gap_without_spin_orbit_coupling_eV": 4.56, "spin_orbit_coupling_included": true, "bare_ionisation_energy_eV": 8.63, "bare_electron_affinity_eV": 3.0}, "film": {"formula": "Al6Ge5", "space_group": "R-3c", "lattice_lengths_A": [11.421, 11.421, 11.629], "face": "(10-11)", "cells_in_the_ending": 1, "outer_planes_before_relaxing": "Al, AlGe at 0.8 Å, AlGe at 1.3 Å, Ge at 2.0 Å (the cut goes through a plane of Al₂, and leaves it partly filled, with Al)", "on_the_relaxed_bare_face": "each element's outermost atom lies at a depth of 0.0 Å for Ge and 0.4 Å for Al", "note": "The lattice lengths are the unstrained crystal's, and the bare levels the strained film's.", "hse06_gap_eV": 0.81, "r2scan_rvv10_gap_without_spin_orbit_coupling_eV": 0.7, "spin_orbit_coupling_included": true, "bare_ionisation_energy_eV": 4.54, "bare_electron_affinity_eV": 3.74}, "fit": "1 cell of Al₆Ge₅(10-11) on 2 of YTaO₄(001), with [01-1-1] along [110], in 55.5 Å² and 150 atoms; the film is strained by +0.4% and −4.9% in the plane and +1.9% along its normal", "values": {"valence_offset_eV": 4.97, "conduction_offset_eV": 0.15, "work_of_separation_J_per_m2": 1.33, "shortest_distance_across_A": 1.82, "interface_dipole_eV": 0.88, "alignment": "between types I and II, as the two conduction edges are nearly level"}, "standard_errors": {}, "definitions": {"valence_offset_eV": "The film's valence edge less the substrate's.", "conduction_offset_eV": "The film's conduction edge less the substrate's.", "work_of_separation_J_per_m2": "The energy to part the interface into two relaxed slabs, with the film still strained.", "shortest_distance_across_A": "The shortest distance between an atom of the substrate and one of the film.", "interface_dipole_eV": "How far joining raises the film's levels against the substrate's, from where a common vacuum level puts them."}, "search": ["the learned potential PET-MAD, with D3's dispersion, relaxed 32 placings, and has a work of separation of 1.46 J/m² for this one", "YTaO₄ ends, before relaxing and in one cell of its face, in O, O at 0.5 Å, YTa at 1.3 Å, O at 2.1 Å (the cut goes through a plane of O₂, and leaves it partly filled, with O)", "Al₆Ge₅ ends, before relaxing and in one cell of its face, in Al, AlGe at 0.8 Å, AlGe at 1.3 Å, Ge at 2.0 Å (the cut goes through a plane of Al₂, and leaves it partly filled, with Al)"], "other_endings": [], "bonding": "shortest distance across 1.82 Å (Al–O, the film's atom first); contacts within 1.17 times their covalent radii and 0.7 Å of both atoms' shortest: Al–O 5.4 per nm² at 1.82–1.88 Å, Ge–Y 3.6 per nm² at 2.94–3.03 Å, Ge–Ta 1.8 per nm² at 3.22 Å", "structure": {"cell_A": [[5.108, 5.432, 0.0], [-5.108, 5.432, 0.0], [0.0, 0.0, 56.0]], "symbols": "O O Y Ta O O O O Y Ta O O O O Y Ta O O O O Y Ta O O O O Y Ta O O O O Y Ta O O O O Y Ta O O O O Y Ta O O O O Y Ta O O O O Y Ta O O O O Y Ta O O O O Y Ta O O O O Y Ta O O O O Y Ta O O Al Al Ge Ge Al Ge Al Ge Ge Al Al Al Al Ge Ge Al Ge Al Ge Ge Al Al Al Al Ge Ge Al Ge Al Ge Ge Al Al Al Al Ge Ge Al Ge Al Ge Ge Al Al Al Al Ge Ge Al Ge Al Ge Ge Al Al Al Al Ge Ge Al Ge Al Ge Ge Al Al", "substrate_atoms": 84, "positions_from_the_learned_potential_A": [[0.2, 2.72, 7.18], [-1.8, 5.75, 7.35], [1.83, 4.14, 8.27], [-0.7, 6.94, 8.22], [-4.49, 5.81, 8.98], [-2.02, 7.9, 9.32], [0.45, 2.99, 9.79], [3.04, 5.03, 10.04], [-3.46, 6.72, 10.87], [-0.89, 9.25, 10.88], [0.25, 5.04, 11.69], [-2.24, 8.46, 12.09], [0.13, 2.42, 12.3], [-2.38, 5.88, 12.72], [1.35, 4.16, 13.51], [-1.2, 7.09, 13.51], [-0.02, 5.88, 14.31], [-2.53, 7.81, 14.79], [-0.17, 8.48, 14.87], [2.42, 4.99, 15.35], [1.05, 1.27, 16.14], [-1.5, 9.21, 16.14], [-0.32, 10.42, 16.93], [2.28, 3.05, 17.42], [-0.47, 7.81, 17.5], [-2.98, 5.88, 17.98], [0.75, 4.16, 18.77], [-1.8, 7.09, 18.77], [-0.62, 5.88, 19.56], [2.0, 2.43, 20.02], [-0.73, 8.5, 20.28], [1.87, 5.04, 20.63], [0.49, 1.29, 21.36], [3.0, 3.82, 21.44], [4.01, 5.12, 22.5], [1.72, 2.93, 22.53], [-0.93, 7.85, 22.98], [-3.65, 5.75, 23.23], [0.21, 4.15, 24.08], [-2.32, 6.85, 23.96], [-1.43, 5.54, 24.84], [1.68, 2.54, 25.03], [0.2, 8.15, 7.18], [3.31, 5.75, 7.35], [-3.28, 4.14, 8.27], [-0.7, 1.51, 8.22], [0.62, 5.81, 8.98], [-2.02, 2.47, 9.32], [0.45, 8.42, 9.79], [-2.07, 5.03, 10.04], [1.64, 6.72, 10.87], [-0.89, 3.82, 10.88], [0.25, 10.48, 11.69], [-2.24, 3.03, 12.09], [0.13, 7.85, 12.3], [2.73, 5.88, 12.72], [-3.75, 4.16, 13.51], [-1.2, 1.66, 13.51], [-0.02, 0.44, 14.31], [2.58, 7.81, 14.79], [-0.17, 3.05, 14.87], [-2.68, 4.99, 15.35], [1.05, 6.7, 16.14], [-1.5, 3.77, 16.14], [-0.32, 4.99, 16.93], [-2.83, 3.05, 17.42], [-0.47, 2.38, 17.5], [2.12, 5.88, 17.98], [0.75, 9.59, 18.77], [3.31, 7.09, 18.77], [4.49, 5.88, 19.56], [1.98, 7.85, 20.03], [-0.74, 3.04, 20.21], [-3.27, 5.01, 20.62], [0.46, 6.71, 21.4], [-2.1, 3.79, 21.4], [-0.97, 5.04, 22.25], [1.77, 8.31, 22.6], [-0.89, 2.42, 22.91], [1.48, 5.76, 23.34], [0.35, 9.43, 24.05], [2.98, 6.75, 23.88], [4.06, 5.84, 25.16], [2.25, 7.94, 25.15], [1.01, 8.96, 48.82], [-2.82, 5.72, 48.11], [-0.55, 6.75, 48.42], [-1.01, 9.05, 47.33], [-0.22, 4.58, 46.97], [-2.02, 2.83, 47.34], [1.2, 9.49, 46.09], [2.14, 4.65, 46.27], [-3.74, 6.6, 45.85], [-1.16, 6.74, 45.8], [2.15, 6.91, 45.25], [-0.52, 2.54, 45.03], [2.53, 3.06, 44.43], [0.16, 8.16, 44.17], [-0.5, 4.84, 44.05], [-4.39, 5.25, 43.72], [3.66, 6.38, 43.15], [1.48, 5.27, 42.51], [-2.4, 4.79, 42.35], [2.11, 2.85, 42.01], [-0.4, 8.51, 41.81], [-2.36, 2.56, 41.31], [0.15, 1.53, 41.14], [-1.8, 6.46, 40.64], [0.79, 6.68, 40.44], [0.18, 10.18, 40.09], [1.41, 4.26, 39.94], [-0.77, 3.16, 39.31], [-2.95, 4.26, 38.67], [3.38, 4.75, 38.52], [-2.34, 6.69, 38.16], [0.25, 6.45, 37.97], [3.41, 6.97, 37.47], [0.81, 2.56, 37.3], [-1.14, 8.52, 36.8], [1.45, 8.28, 36.6], [0.83, 4.78, 36.25], [-3.05, 5.27, 36.1], [-0.12, 0.95, 35.47], [2.8, 5.27, 34.83], [-1.07, 4.79, 34.67], [-1.68, 8.28, 34.33], [0.92, 8.51, 34.13], [-1.03, 2.56, 33.63], [-3.64, 6.96, 33.46], [-0.48, 6.46, 32.96], [2.12, 6.68, 32.76], [-3.61, 4.74, 32.41], [2.74, 4.26, 32.26], [0.53, 3.16, 31.62], [-1.65, 4.25, 30.94], [-0.41, 10.17, 30.88], [-0.97, 6.67, 30.47], [1.6, 6.61, 30.32], [-0.38, 1.47, 29.76], [2.17, 2.59, 29.69], [0.16, 8.62, 29.05], [-2.27, 2.85, 28.78], [2.46, 4.93, 28.71], [-1.55, 5.25, 28.33], [-3.79, 6.34, 27.94], [4.35, 5.42, 26.96], [0.58, 5.09, 26.99], [-0.66, 8.42, 26.68], [1.54, 7.38, 26.74], [1.94, 2.96, 26.78]], "relaxed_positions_A": [[0.2, 2.72, 7.18], [-1.8, 5.75, 7.35], [1.83, 4.14, 8.27], [-0.7, 6.94, 8.22], [-4.49, 5.81, 8.98], [-2.02, 7.9, 9.32], [0.45, 2.99, 9.79], [3.04, 5.03, 10.04], [-3.46, 6.72, 10.87], [-0.89, 9.25, 10.88], [0.25, 5.04, 11.69], [-2.24, 8.46, 12.09], [0.13, 2.42, 12.3], [-2.38, 5.88, 12.72], [1.35, 4.16, 13.51], [-1.2, 7.09, 13.51], [-0.02, 5.88, 14.31], [-2.53, 7.81, 14.79], [-0.17, 8.48, 14.87], [2.42, 4.99, 15.35], [1.05, 1.27, 16.14], [-1.5, 9.21, 16.14], [-0.32, 10.42, 16.93], [2.28, 3.05, 17.42], [-0.47, 7.81, 17.5], [-2.98, 5.88, 17.98], [0.75, 4.16, 18.77], [-1.8, 7.09, 18.77], [-0.62, 5.88, 19.56], [1.98, 2.42, 19.99], [-0.75, 8.5, 20.22], [1.86, 5.04, 20.6], [0.51, 1.31, 21.4], [3.01, 3.84, 21.44], [4.03, 5.13, 22.44], [1.71, 2.99, 22.51], [-0.95, 7.88, 22.93], [-3.63, 5.83, 23.23], [0.18, 4.19, 24.1], [-2.3, 6.95, 24.03], [-1.48, 5.53, 24.8], [1.53, 2.57, 25.0], [0.2, 8.15, 7.18], [3.31, 5.75, 7.35], [-3.28, 4.14, 8.27], [-0.7, 1.51, 8.22], [0.62, 5.81, 8.98], [-2.02, 2.47, 9.32], [0.45, 8.42, 9.79], [-2.07, 5.03, 10.04], [1.64, 6.72, 10.87], [-0.89, 3.82, 10.88], [0.25, 10.48, 11.69], [-2.24, 3.03, 12.09], [0.13, 7.85, 12.3], [2.73, 5.88, 12.72], [-3.75, 4.16, 13.51], [-1.2, 1.66, 13.51], [-0.02, 0.44, 14.31], [2.58, 7.81, 14.79], [-0.17, 3.05, 14.87], [-2.68, 4.99, 15.35], [1.05, 6.7, 16.14], [-1.5, 3.77, 16.14], [-0.32, 4.99, 16.93], [-2.83, 3.05, 17.42], [-0.47, 2.38, 17.5], [2.12, 5.88, 17.98], [0.75, 9.59, 18.77], [3.31, 7.09, 18.77], [4.49, 5.88, 19.56], [1.97, 7.84, 20.0], [-0.76, 3.05, 20.16], [-3.27, 5.01, 20.6], [0.46, 6.72, 21.41], [-2.09, 3.8, 21.39], [-0.94, 5.03, 22.19], [1.74, 8.36, 22.56], [-0.93, 2.43, 22.87], [1.48, 5.79, 23.31], [0.38, 9.49, 24.05], [2.96, 6.79, 23.9], [3.99, 5.86, 25.15], [2.22, 8.0, 25.13], [1.01, 8.89, 48.76], [-2.82, 5.65, 48.05], [-0.54, 6.68, 48.35], [-1.01, 8.97, 47.27], [-0.22, 4.5, 46.9], [-2.02, 2.75, 47.28], [1.2, 9.42, 46.03], [2.14, 4.58, 46.21], [-3.73, 6.52, 45.79], [-1.15, 6.67, 45.74], [2.16, 6.84, 45.19], [-0.52, 2.46, 44.96], [2.53, 2.99, 44.37], [0.16, 8.09, 44.11], [-0.5, 4.77, 43.98], [-4.39, 5.17, 43.66], [3.66, 6.31, 43.08], [1.49, 5.19, 42.45], [-2.39, 4.72, 42.29], [2.11, 2.78, 41.94], [-0.4, 8.43, 41.75], [-2.35, 2.49, 41.25], [0.15, 1.45, 41.08], [-1.8, 6.39, 40.57], [0.8, 6.61, 40.38], [0.18, 10.1, 40.02], [1.42, 4.19, 39.88], [-0.76, 3.08, 39.24], [-2.95, 4.19, 38.6], [3.38, 4.68, 38.45], [-2.33, 6.61, 38.1], [0.26, 6.38, 37.91], [3.41, 6.9, 37.41], [0.81, 2.49, 37.23], [-1.14, 8.44, 36.73], [1.45, 8.21, 36.54], [0.83, 4.71, 36.19], [-3.05, 5.2, 36.03], [-0.12, 0.88, 35.4], [2.81, 5.19, 34.77], [-1.07, 4.72, 34.61], [-1.67, 8.21, 34.26], [0.93, 8.43, 34.07], [-1.03, 2.49, 33.57], [-3.63, 6.89, 33.4], [-0.48, 6.39, 32.89], [2.12, 6.61, 32.7], [-3.6, 4.67, 32.34], [2.74, 4.19, 32.2], [0.53, 3.07, 31.55], [-1.64, 4.19, 30.89], [-0.41, 10.12, 30.82], [-0.96, 6.59, 30.4], [1.6, 6.53, 30.27], [-0.41, 1.4, 29.65], [2.15, 2.46, 29.64], [0.09, 8.54, 28.98], [-2.32, 2.81, 28.73], [2.44, 4.81, 28.71], [-1.59, 5.19, 28.27], [-3.84, 6.25, 27.81], [4.24, 5.34, 26.93], [0.59, 5.09, 26.96], [-0.76, 8.34, 26.5], [1.49, 7.4, 26.72], [1.84, 2.92, 26.76]], "largest_force_eV_per_A": 0.037}, "notes_on_the_results": {"warnings": ["YTaO₄'s bare levels, and so the dipole, are those of its partly filled plane, and may be far from a real surface's. So may the line-up, where the crystals hardly bond.", "Alone, the slab of Al₆Ge₅ has states deep in its gap, as a face that isn't fully reconstructed does. Its bare levels, the dipole and the work may therefore be far from a real surface's, and so may the line-up where the crystals hardly bond.", "The joined cell has next to no gap in r²SCAN, so the offsets depend on how the states there are filled.", "The joined cell has rearranged, moving an atom of Al in Al₆Ge₅ by 2.0 Å, and another search could end elsewhere.", "Alone, the slab of Al₆Ge₅ has rearranged, moving an atom of Al by 2.0 Å, much as in the joined cell. Its bare levels are that slab's, and the work is measured against it."]}, "run_times": ["structure search with the learned potential PET-MAD and D3 (150 atoms): 501 s on 16 vCPUs (AMD EPYC).", "r²SCAN+rVV10 potentials and edges of a bulk crystal in our DFT code, 2 runs (12 to 22 atoms): 4 to 7 s each on 16 vCPUs (AMD EPYC).", "HSE06 band edges of a bulk crystal in our DFT code (12 atoms): 12 s on 16 vCPUs (AMD EPYC).", "HSE06 band edges of a bulk crystal in our DFT code (22 atoms): 8 s on 60 vCPUs (AMD EPYC).", "r²SCAN+rVV10 relaxation of a slab in our DFT code, 3 runs (66 to 150 atoms): 46 to 217 s each on 16 vCPUs (Intel Xeon).", "r²SCAN+rVV10 single point of a slab in our DFT code, 3 runs (66 to 150 atoms): 47 to 254 s each on 16 vCPUs (Intel Xeon)."]}